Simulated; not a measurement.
{"material": "P6₃/mmc WSe₂(0001) on F-43m AlSb(111)B", "family": "junctions of semiconductors and insulators", "design": {"substrate": "AlSb", "film": "WSe2", "fit": 1}, "method": "One abrupt interface between two stoichiometric slabs in vacuum, at 0 K, with the film strained to the substrate. Indices are on the axes of each space group's standard setting. Each crystal was relaxed beforehand in r²SCAN+rVV10 in VASP. The learned potential PET-MAD ranked its faces and endings, and with D3 chose the arrangement, and but for magnetic metals and some other magnets set the film's thinning and inner displacements and each slab's far face, which DFT holds as they are. r²SCAN+rVV10 in our DFT code (PAW, 480 eV, dipole correction) relaxed up to 6 Å on each side of the interface, and the same atoms of each slab alone, for up to three pairs of endings. The values are those of the pair with the highest work of separation less the cost of its two cuts, which is the potential's less what the bare slabs gain in DFT. Band edges are those of the unstrained bulk crystals in HSE06, plus any spin–orbit shift from r²SCAN in VASP, lined up by the atoms' potentials in each slab's middle, and followed to the interface along any field there.", "check_against_measurements": {"summary": "The valence offsets were compared with published measurements on 103 pairs, whatever face was measured, and the conduction offsets on 40, many of them derived from measured gaps. They were 0.91 and 0.93 eV off (root mean square). Half of the valence offsets were within 0.38 eV, but 19 missed by over 1 eV, and the worst by 3.9 eV. Sorted afterwards, those with a face that is said to be made neutral by a partly filled plane, or with a warning of a field, did no better than predicting no change, and those with a gap of over 6 eV were about 1.2 eV off. The work and the dipole are unchecked. About a fifth of the library was added after this comparison: most of its magnets, ordered alloys and semimetals, every crystal of over 24 atoms, and those with Pr, Nd or a noble gas.", "properties": {"valence offset": {"bar": "missed, with a mean error in a change of 0.92 eV, against a bar of 0.35 and 1.76 for predicting no change", "least_change_taken_as_resolved": "0.95 eV"}, "conduction offset": {"bar": "missed, with a mean error in a change of 0.70 eV, against a bar of 0.35 and 1.42 for predicting no change", "least_change_taken_as_resolved": "0.95 eV"}}}, "known_limit": "Our DFT code often warns that a k-mesh, which is shifted off Γ, lacks the crystal's symmetry. For 107 bulk crystals with that warning, the HSE06 gaps were within 0.1 eV of VASP's. Its effect on the slabs is untested.", "warnings": ["Nothing tests how far the two crystals would react in time, or whether this interface could be grown. Other faces, endings or oxygen contents can give very different values."], "caution": "Some of these results are doubtful; see the notes after them.", "substrate": {"formula": "AlSb", "space_group": "F-43m", "lattice_lengths_A": [6.165, 6.165, 6.165], "face": "(111)B", "cells_in_the_ending": 4, "outer_planes_before_relaxing": "Al, Sb₄ at 2.7 Å", "on_the_relaxed_bare_face": "each element's outermost atom lies at a depth of 0.0 Å for Al and 0.8 Å for Sb", "hse06_gap_eV": 1.55, "r2scan_rvv10_gap_without_spin_orbit_coupling_eV": 1.45, "spin_orbit_coupling_included": true, "bare_ionisation_energy_eV": 4.84, "bare_electron_affinity_eV": 3.29}, "film": {"formula": "WSe2", "space_group": "P6_3/mmc", "lattice_lengths_A": [3.299, 3.299, 13.083], "face": "(0001)", "cells_in_the_ending": 1, "outer_planes_before_relaxing": "Se, W at 1.7 Å", "on_the_relaxed_bare_face": "each element's outermost atom lies at a depth of 0.0 Å for Se and 1.7 Å for W", "note": "The lattice lengths are the unstrained crystal's, and the bare levels the strained film's.", "hse06_gap_eV": 1.42, "r2scan_rvv10_gap_without_spin_orbit_coupling_eV": 1.12, "spin_orbit_coupling_included": true, "bare_ionisation_energy_eV": 5.11, "bare_electron_affinity_eV": 3.7}, "fit": "7 cells of WSe₂(0001) on 4 of AlSb(111)B, with [1-540] along [10-1], in 65.8 Å² and 140 atoms; the film is strained by −0.1% and −0.1% in the plane and +0.4% along its normal", "values": {"valence_offset_eV": -0.81, "conduction_offset_eV": -0.95, "work_of_separation_J_per_m2": 0.39, "shortest_distance_across_A": 2.53, "interface_dipole_eV": -0.54, "alignment": "staggered (type II), with the lower conduction edge in WSe₂ and the higher valence edge in AlSb"}, "standard_errors": {}, "definitions": {"valence_offset_eV": "The film's valence edge less the substrate's.", "conduction_offset_eV": "The film's conduction edge less the substrate's.", "work_of_separation_J_per_m2": "The energy to part the interface into two relaxed slabs, with the film still strained.", "shortest_distance_across_A": "The shortest distance between an atom of the substrate and one of the film.", "interface_dipole_eV": "How far joining raises the film's levels against the substrate's, from where a common vacuum level puts them."}, "search": ["the learned potential PET-MAD, with D3's dispersion, relaxed 32 placings of 2 pairs of endings, and has a work of separation of 0.49 J/m² for this one", "AlSb(111)B is made neutral by a partly filled outer plane, and ends, before relaxing and in 4 cells of its face, in Al, Sb₄ at 2.7 Å", "WSe₂ ends, before relaxing and in one cell of its face, in Se, W at 1.7 Å"], "other_endings": ["in the same DFT with AlSb ending in Sb₃, Al₄ at 0.9 Å, which ranks 0.28 J/m² behind: valence offset +0.23 eV, conduction offset +0.10 eV, dipole −0.23 eV and work of separation 0.24 J/m², with a bare ionisation energy of 5.58 eV for AlSb and Se–Sb nearest across (its joined cell's furthest atom, of Al, moved 0.75 Å; less sure, for states deep in a bare slab's gap)"], "bonding": "shortest distance across 2.53 Å (Se–Al, the film's atom first); contacts within 1.17 times their covalent radii and 0.7 Å of both atoms' shortest: Se–Al 1.5 per nm² at 2.53 Å", "structure": {"cell_A": [[8.719, 0.0, 0.0], [4.359, 7.551, 0.0], [0.0, 0.0, 61.44]], "symbols": "Al Al Al Sb Sb Sb Sb Al Al Al Al Sb Sb Sb Sb Al Al Al Al Sb Sb Sb Sb Al Al Al Al Sb Sb Sb Sb Al Al Al Al Sb Sb Sb Sb Al Al Al Al Sb Sb Sb Sb Al Al Al Al Sb Sb Sb Sb Al Se W Se Se W Se Se W Se Se W Se Se W Se Se W Se Se W Se Se W Se Se W Se Se W Se Se W Se Se W Se Se W Se Se W Se Se W Se Se W Se Se W Se Se W Se Se W Se Se W Se Se W Se Se W Se Se W Se Se W Se Se W Se Se W Se Se W Se Se W Se", "substrate_atoms": 56, "positions_from_the_learned_potential_A": [[10.74, 6.19, 6.58], [8.72, 2.7, 6.58], [6.7, 6.19, 6.57], [4.36, 7.54, 6.67], [2.45, 3.62, 6.53], [4.37, 0.29, 6.53], [6.29, 3.62, 6.54], [0.01, 0.01, 9.38], [2.19, 3.78, 9.22], [4.37, 0.0, 9.22], [6.55, 3.78, 9.22], [2.21, 1.27, 10.18], [4.37, 5.02, 10.18], [6.53, 1.27, 10.18], [8.73, 5.04, 10.16], [2.18, 1.26, 12.84], [4.36, 5.03, 12.84], [6.54, 1.26, 12.84], [8.72, 5.03, 12.84], [4.36, 2.52, 13.73], [6.54, 6.29, 13.73], [8.72, 2.52, 13.73], [10.9, 6.29, 13.73], [4.36, 2.52, 16.4], [6.54, 6.29, 16.4], [8.72, 2.52, 16.4], [10.9, 6.29, 16.4], [6.54, 3.78, 17.29], [8.72, 7.55, 17.29], [10.9, 3.78, 17.29], [0.0, 0.0, 17.29], [6.54, 3.78, 19.96], [8.72, 7.55, 19.96], [10.9, 3.78, 19.96], [0.0, 0.0, 19.96], [8.72, 5.03, 20.85], [6.54, 1.26, 20.85], [4.36, 5.03, 20.85], [2.18, 1.26, 20.85], [8.72, 5.03, 23.52], [6.54, 1.26, 23.52], [4.36, 5.03, 23.52], [2.18, 1.26, 23.52], [10.9, 6.29, 24.49], [8.72, 2.52, 24.09], [6.54, 6.29, 24.49], [4.36, 2.52, 24.49], [10.78, 6.35, 27.23], [8.72, 2.51, 26.63], [6.64, 6.36, 27.23], [4.36, 2.38, 27.23], [8.71, 0.12, 27.95], [10.79, 3.71, 27.95], [8.71, 7.55, 28.36], [6.65, 3.72, 27.95], [8.72, 2.51, 29.27], [8.12, 0.69, 54.91], [8.74, 2.49, 53.24], [8.12, 0.69, 51.58], [8.73, 2.49, 48.26], [8.11, 0.69, 46.6], [8.73, 2.49, 44.93], [8.11, 0.69, 41.69], [8.73, 2.49, 40.03], [8.11, 0.69, 38.36], [8.73, 2.5, 35.04], [8.11, 0.68, 33.39], [8.73, 2.51, 31.77], [7.5, 3.93, 54.91], [8.12, 5.73, 53.24], [7.49, 3.93, 51.58], [8.11, 5.72, 48.26], [7.49, 3.92, 46.6], [8.11, 5.72, 44.93], [7.48, 3.93, 41.69], [8.11, 5.73, 40.03], [7.48, 3.93, 38.36], [8.11, 5.74, 35.05], [7.47, 3.96, 33.39], [8.11, 5.74, 31.71], [5.0, 1.77, 54.91], [5.62, 3.57, 53.24], [5.0, 1.77, 51.58], [5.62, 3.56, 48.26], [5.0, 1.77, 46.6], [5.62, 3.56, 44.93], [4.99, 1.77, 41.69], [5.62, 3.57, 40.03], [4.99, 1.77, 38.36], [5.62, 3.58, 35.05], [5.0, 1.78, 33.38], [5.61, 3.59, 31.73], [4.38, 5.01, 54.91], [5.0, 6.81, 53.24], [4.38, 5.01, 51.58], [5.0, 6.8, 48.26], [4.37, 5.0, 46.6], [5.0, 6.8, 44.93], [4.37, 5.01, 41.69], [4.99, 6.81, 40.03], [4.37, 5.01, 38.36], [5.0, 6.82, 35.05], [4.37, 5.02, 33.4], [5.0, 6.81, 31.72], [1.89, 2.85, 54.91], [11.23, 4.65, 53.24], [1.89, 2.85, 51.58], [11.22, 4.64, 48.26], [1.88, 2.85, 46.6], [11.22, 4.64, 44.93], [1.88, 2.85, 41.69], [11.22, 4.65, 40.03], [1.88, 2.85, 38.36], [11.22, 4.67, 35.06], [1.91, 2.87, 33.39], [11.23, 4.67, 31.72], [9.99, 6.09, 54.91], [6.25, 0.33, 53.24], [9.98, 6.09, 51.58], [6.24, 0.33, 48.26], [9.98, 6.08, 46.6], [6.24, 0.33, 44.93], [9.98, 6.09, 41.69], [6.24, 0.33, 40.03], [9.97, 6.09, 38.36], [6.24, 0.35, 35.05], [9.98, 6.1, 33.38], [6.25, 0.35, 31.71], [6.87, 7.17, 54.91], [3.13, 1.41, 53.24], [6.87, 7.17, 51.58], [3.13, 1.41, 48.26], [6.86, 7.16, 46.6], [3.13, 1.41, 44.93], [6.86, 7.17, 41.69], [3.12, 1.41, 40.03], [6.86, 7.17, 38.36], [3.13, 1.42, 35.05], [6.87, 7.18, 33.38], [3.13, 1.43, 31.71]], "relaxed_positions_A": [[10.74, 6.19, 6.58], [8.72, 2.7, 6.58], [6.7, 6.19, 6.57], [4.36, 7.54, 6.67], [2.45, 3.62, 6.53], [4.37, 0.29, 6.53], [6.29, 3.62, 6.54], [0.01, 0.01, 9.38], [2.19, 3.78, 9.22], [4.37, 0.0, 9.22], [6.55, 3.78, 9.22], [2.21, 1.27, 10.18], [4.37, 5.02, 10.18], [6.53, 1.27, 10.18], [8.73, 5.04, 10.16], [2.18, 1.26, 12.84], [4.36, 5.03, 12.84], [6.54, 1.26, 12.84], [8.72, 5.03, 12.84], [4.36, 2.52, 13.73], [6.54, 6.29, 13.73], [8.72, 2.52, 13.73], [10.9, 6.29, 13.73], [4.36, 2.52, 16.4], [6.54, 6.29, 16.4], [8.72, 2.52, 16.4], [10.9, 6.29, 16.4], [6.54, 3.78, 17.29], [8.72, 7.55, 17.29], [10.9, 3.78, 17.29], [0.0, 0.0, 17.29], [6.54, 3.78, 19.96], [8.72, 7.55, 19.96], [10.9, 3.78, 19.96], [0.0, 0.0, 19.96], [8.72, 5.03, 20.85], [6.54, 1.26, 20.85], [4.36, 5.03, 20.85], [2.18, 1.26, 20.85], [8.72, 5.03, 23.52], [6.54, 1.26, 23.52], [4.36, 5.03, 23.52], [2.18, 1.26, 23.52], [10.91, 6.29, 24.49], [8.72, 2.52, 24.09], [6.53, 6.29, 24.49], [4.36, 2.53, 24.49], [10.77, 6.36, 27.21], [8.71, 2.51, 26.62], [6.68, 6.38, 27.22], [4.37, 2.37, 27.22], [8.71, 0.12, 27.97], [10.79, 3.7, 27.95], [8.73, 7.56, 28.39], [6.66, 3.73, 27.97], [8.73, 2.52, 29.26], [8.12, 0.71, 54.84], [8.74, 2.5, 53.18], [8.12, 0.71, 51.51], [8.74, 2.5, 48.2], [8.12, 0.7, 46.53], [8.74, 2.5, 44.86], [8.11, 0.71, 41.63], [8.73, 2.5, 39.96], [8.11, 0.71, 38.29], [8.73, 2.5, 35.04], [8.11, 0.67, 33.4], [8.73, 2.51, 31.78], [7.5, 3.94, 54.84], [8.12, 5.74, 53.18], [7.5, 3.94, 51.51], [8.12, 5.74, 48.2], [7.49, 3.94, 46.53], [8.11, 5.74, 44.86], [7.49, 3.94, 41.63], [8.11, 5.74, 39.96], [7.49, 3.94, 38.29], [8.11, 5.75, 35.06], [7.46, 3.96, 33.4], [8.11, 5.74, 31.71], [5.01, 1.79, 54.84], [5.63, 3.58, 53.18], [5.01, 1.79, 51.51], [5.62, 3.58, 48.2], [5.0, 1.78, 46.53], [5.62, 3.58, 44.86], [5.0, 1.79, 41.63], [5.62, 3.58, 39.96], [5.0, 1.79, 38.29], [5.61, 3.58, 35.07], [5.0, 1.78, 33.39], [5.6, 3.59, 31.72], [4.39, 5.02, 54.84], [5.01, 6.82, 53.18], [4.38, 5.02, 51.51], [5.0, 6.81, 48.2], [4.38, 5.02, 46.53], [5.0, 6.81, 44.86], [4.38, 5.02, 41.63], [5.0, 6.82, 39.96], [4.38, 5.02, 38.29], [5.01, 6.82, 35.07], [4.37, 5.02, 33.41], [5.0, 6.8, 31.72], [1.9, 2.86, 54.84], [11.23, 4.66, 53.18], [1.89, 2.87, 51.51], [11.23, 4.66, 48.2], [1.89, 2.86, 46.53], [11.23, 4.66, 44.86], [1.88, 2.86, 41.63], [11.23, 4.66, 39.96], [1.88, 2.86, 38.29], [11.22, 4.67, 35.07], [1.91, 2.88, 33.4], [11.24, 4.67, 31.72], [9.99, 6.1, 54.84], [6.25, 0.35, 53.18], [9.99, 6.1, 51.51], [6.25, 0.34, 48.2], [9.98, 6.09, 46.53], [6.25, 0.34, 44.86], [9.98, 6.1, 41.63], [6.24, 0.35, 39.96], [9.98, 6.1, 38.29], [6.24, 0.34, 35.06], [9.97, 6.1, 33.39], [6.24, 0.34, 31.71], [6.88, 7.18, 54.84], [3.14, 1.43, 53.18], [6.88, 7.18, 51.51], [3.13, 1.42, 48.2], [6.87, 7.17, 46.53], [3.13, 1.42, 44.86], [6.87, 7.18, 41.63], [3.13, 1.43, 39.96], [6.87, 7.18, 38.29], [3.14, 1.42, 35.07], [6.87, 7.18, 33.39], [3.13, 1.43, 31.71]], "largest_force_eV_per_A": 0.021}, "notes_on_the_results": {"warnings": ["AlSb's bare levels, and so the dipole, are those of its partly filled plane, and may be far from a real surface's. So may the line-up, where the crystals hardly bond.", "The joined cell has rearranged, moving an atom of Al in AlSb by 2.9 Å, and another search could end elsewhere.", "Alone, the slab of AlSb has rearranged, moving an atom of Al by 2.9 Å. Its bare levels are that slab's, and the work is measured against it."]}, "run_times": ["structure search with the learned potential PET-MAD and D3 (140 atoms): 273 s on 16 vCPUs (AMD EPYC).", "r²SCAN+rVV10 potentials and edges of a bulk crystal in our DFT code, 2 runs (2 to 6 atoms): 6 to 8 s each on 16 vCPUs (AMD EPYC).", "HSE06 band edges of a bulk crystal in our DFT code, 2 runs (2 to 6 atoms): 15 s each on 16 vCPUs (AMD EPYC).", "r²SCAN+rVV10 relaxation of a slab in our DFT code, 5 runs (56 to 140 atoms): 27 to 182 s each on 16 vCPUs (AMD EPYC).", "r²SCAN+rVV10 single point of a slab in our DFT code, 5 runs (56 to 140 atoms): 50 to 640 s each on 16 vCPUs (AMD EPYC, Intel Xeon)."]}